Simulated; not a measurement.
{"series": "Wet etching by OH⁻, with 3 further water molecules: MH with three M′H₃ groups, one of which leaves", "what_changes": "the elements M and M′", "about": "These values are gathered from the members' own records, and the series may have further members that aren't given here. A pair of members is compared in the methods that have both. The methods disagree on it if two put it in opposite orders, each by more than any stated margin, and it's otherwise too close to tell if one is within that margin. Signs are counted likewise. A percentage is null where the mean size is within the margin. Agreement between methods doesn't show that they're right.", "quantities": [{"quantity": "the free-energy barrier at 25 °C, in kJ/mol, as the largest rise from the separate reactants, their complex or an intermediate", "methods_and_checks": ["Each cluster is a free molecule, whose name gives the bond that breaks after a dash, or as atoms 1 and 2 of its SMILES, and one step's rate isn't a film's etch rate. The functionals' values are def2-TZVPD single points by PySCF 2.15.1, in SMD water unless another continuum is named, on B3LYP-D4's structures, which a learned potential proposed, and with B3LYP-D4's vibrations. Any CCSD(T) is Psi4 1.11's DLPNO, with MP2's correction to the basis limit and ωB97M-V's solvation. The separate reactants are the cluster alone, and the etchant with its waters, each at 1 mol/L but for water, which is pure. Every method's barrier is along the path whose top is the lowest found by ωB97M-V, though it may start from a minimum beside that path, and every method's highest free energy is on that same path, which needn't be the lowest by the other methods. These calculations missed their check against measurements. ωB97M-V's barriers are 13 kJ/mol (17%) off on average for molecules in water, and order 49 of 53 clearly different pairs rightly, but its differences are about as far off as the measured ones are large. Against films' etch rates it's 27 kJ/mol (30%) off for Si, Ge and their compounds, and 44 (54%) too low for metals' oxides. It orders only 24 of 35 clear pairs of films rightly, and wrongly makes nitride faster than silica in dilute HF, and Ge slower than Si in H₂O₂.", "Water's own path also runs in such a bath, so a barrier above water's doesn't mean that this etchant slows the step."], "members": [{"member": "SiH(SiH₃)₂–SiH₃", "note": "Associative.", "ωB97M-V": 56.9, "PBE0-D3(BJ)": 61.0, "r²SCAN-D4": 58.8, "LC-ωPBE-D3(BJ)": 75.2, "CCSD(T)": 63.8, "ωB97M-V in C-PCM": 48.9}, {"member": "SiH(GeH₃)₂–GeH₃", "note": "Associative.", "ωB97M-V": 54.6, "PBE0-D3(BJ)": 60.9, "r²SCAN-D4": 55.2, "LC-ωPBE-D3(BJ)": 64.9, "ωB97M-V in C-PCM": 43.5}, {"member": "GeH(SiH₃)₂–SiH₃", "note": "Direct.", "ωB97M-V": 127.3, "PBE0-D3(BJ)": 132.1, "r²SCAN-D4": 132.3, "LC-ωPBE-D3(BJ)": 141.2, "ωB97M-V in C-PCM": 122.9}, {"member": "GeH(GeH₃)₂–GeH₃", "note": "Direct.", "ωB97M-V": 115.6, "PBE0-D3(BJ)": 113.0, "r²SCAN-D4": 99.8, "LC-ωPBE-D3(BJ)": 125.1, "ωB97M-V in C-PCM": 106.5}], "agreement": {"margin": 4.0, "all methods": {"on_each_member's_sign": {"agree": 4, "disagree": 0}, "on_each_pair's_order": {"agree": 5, "disagree": 0, "too_close_to_tell": 1}}, "PBE0-D3(BJ) against ωB97M-V": {"on_each_member's_sign": {"agree": 4, "disagree": 0}, "on_each_pair's_order": {"agree": 5, "disagree": 0, "too_close_to_tell": 1}, "mean_difference": 3.15, "mean_absolute_difference_as_percent_of_the_mean_size": 5.0, "mean_absolute_difference_in_changes_between_members_as_percent_of_their_mean_size": 9.9}, "r²SCAN-D4 against ωB97M-V": {"on_each_member's_sign": {"agree": 4, "disagree": 0}, "on_each_pair's_order": {"agree": 5, "disagree": 0, "too_close_to_tell": 1}, "mean_difference": -2.07, "mean_absolute_difference_as_percent_of_the_mean_size": 6.6, "mean_absolute_difference_in_changes_between_members_as_percent_of_their_mean_size": 23.0}, "LC-ωPBE-D3(BJ) against ωB97M-V": {"on_each_member's_sign": {"agree": 4, "disagree": 0}, "on_each_pair's_order": {"agree": 5, "disagree": 0, "too_close_to_tell": 1}, "mean_difference": 13.0, "mean_absolute_difference_as_percent_of_the_mean_size": 14.7, "mean_absolute_difference_in_changes_between_members_as_percent_of_their_mean_size": 10.8}, "ωB97M-V in C-PCM against ωB97M-V": {"on_each_member's_sign": {"agree": 4, "disagree": 0}, "on_each_pair's_order": {"agree": 5, "disagree": 0, "too_close_to_tell": 1}, "mean_difference": -8.15, "mean_absolute_difference_as_percent_of_the_mean_size": 9.2, "mean_absolute_difference_in_changes_between_members_as_percent_of_their_mean_size": 7.7}}}, {"quantity": "the path's highest free energy above the separate reactants at 25 °C, in kJ/mol", "methods_and_checks": ["Each cluster is a free molecule, whose name gives the bond that breaks after a dash, or as atoms 1 and 2 of its SMILES, and one step's rate isn't a film's etch rate. The functionals' values are def2-TZVPD single points by PySCF 2.15.1, in SMD water unless another continuum is named, on B3LYP-D4's structures, which a learned potential proposed, and with B3LYP-D4's vibrations. Any CCSD(T) is Psi4 1.11's DLPNO, with MP2's correction to the basis limit and ωB97M-V's solvation. The separate reactants are the cluster alone, and the etchant with its waters, each at 1 mol/L but for water, which is pure. Every method's barrier is along the path whose top is the lowest found by ωB97M-V, though it may start from a minimum beside that path, and every method's highest free energy is on that same path, which needn't be the lowest by the other methods. These calculations missed their check against measurements. ωB97M-V's barriers are 13 kJ/mol (17%) off on average for molecules in water, and order 49 of 53 clearly different pairs rightly, but its differences are about as far off as the measured ones are large. Against films' etch rates it's 27 kJ/mol (30%) off for Si, Ge and their compounds, and 44 (54%) too low for metals' oxides. It orders only 24 of 35 clear pairs of films rightly, and wrongly makes nitride faster than silica in dilute HF, and Ge slower than Si in H₂O₂.", "Water's own path also runs in such a bath, so a barrier above water's doesn't mean that this etchant slows the step."], "members": [{"member": "SiH(SiH₃)₂–SiH₃", "ωB97M-V": 56.9, "PBE0-D3(BJ)": 61.0, "r²SCAN-D4": 58.8, "LC-ωPBE-D3(BJ)": 75.2, "CCSD(T)": 63.8, "ωB97M-V in C-PCM": 48.9}, {"member": "SiH(GeH₃)₂–GeH₃", "ωB97M-V": 54.6, "PBE0-D3(BJ)": 60.9, "r²SCAN-D4": 55.2, "LC-ωPBE-D3(BJ)": 64.9, "ωB97M-V in C-PCM": 43.5}, {"member": "GeH(SiH₃)₂–SiH₃", "ωB97M-V": 127.3, "PBE0-D3(BJ)": 132.1, "r²SCAN-D4": 132.3, "LC-ωPBE-D3(BJ)": 141.2, "ωB97M-V in C-PCM": 122.9}, {"member": "GeH(GeH₃)₂–GeH₃", "ωB97M-V": 115.6, "PBE0-D3(BJ)": 113.0, "r²SCAN-D4": 99.8, "LC-ωPBE-D3(BJ)": 125.1, "ωB97M-V in C-PCM": 106.5}], "agreement": {"margin": 4.0, "all methods": {"on_each_member's_sign": {"agree": 4, "disagree": 0}, "on_each_pair's_order": {"agree": 5, "disagree": 0, "too_close_to_tell": 1}}, "PBE0-D3(BJ) against ωB97M-V": {"on_each_member's_sign": {"agree": 4, "disagree": 0}, "on_each_pair's_order": {"agree": 5, "disagree": 0, "too_close_to_tell": 1}, "mean_difference": 3.15, "mean_absolute_difference_as_percent_of_the_mean_size": 5.0, "mean_absolute_difference_in_changes_between_members_as_percent_of_their_mean_size": 9.9}, "r²SCAN-D4 against ωB97M-V": {"on_each_member's_sign": {"agree": 4, "disagree": 0}, "on_each_pair's_order": {"agree": 5, "disagree": 0, "too_close_to_tell": 1}, "mean_difference": -2.07, "mean_absolute_difference_as_percent_of_the_mean_size": 6.6, "mean_absolute_difference_in_changes_between_members_as_percent_of_their_mean_size": 23.0}, "LC-ωPBE-D3(BJ) against ωB97M-V": {"on_each_member's_sign": {"agree": 4, "disagree": 0}, "on_each_pair's_order": {"agree": 5, "disagree": 0, "too_close_to_tell": 1}, "mean_difference": 13.0, "mean_absolute_difference_as_percent_of_the_mean_size": 14.7, "mean_absolute_difference_in_changes_between_members_as_percent_of_their_mean_size": 10.8}, "ωB97M-V in C-PCM against ωB97M-V": {"on_each_member's_sign": {"agree": 4, "disagree": 0}, "on_each_pair's_order": {"agree": 5, "disagree": 0, "too_close_to_tell": 1}, "mean_difference": -8.15, "mean_absolute_difference_as_percent_of_the_mean_size": 9.2, "mean_absolute_difference_in_changes_between_members_as_percent_of_their_mean_size": 7.7}}}]}